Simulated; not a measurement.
{"material": "amorphous Si₂₀Ge₈Te₇₂", "family": "chalcogenide glasses", "design": {"Ge": 8, "As": 0, "Sb": 0, "Si": 20, "Ga": 0, "chalcogens": {"Te": 100}}, "nominal_atomic_percent": {"Si": 20, "Ge": 8, "Te": 72.0}, "method": "One small cell of this glass, which a learned potential quenched from the melt. r²SCAN-D3 in the DFT code relaxed the atoms without spin, in a cell whose volume the potential had set, and HSE06 was run on the result. A gap lies between a cell's highest filled and lowest empty levels at Γ. The gap without tail states leaves about four orbitals per hundred atoms out of each band. The formation energy is from the elements' crystals, with no correction. The quench is many orders of magnitude faster than any real melt's, and the glass has no hydrogen or pores, so a deposited film may be denser or lighter. This composition may crystallise or unmix when it is really melted. In tests r²SCAN-D3 lowered the potential's resting cells by 20 to 75 meV/atom, so the potential's structures are approximate.", "check_against_measurements": "None of these values has been checked against measurements.", "atoms_in_the_cell": {"Ge": 6, "Si": 16, "Te": 57}, "shows_crystalline_order": false, "formation_energy_ev_per_atom": 0.036, "r2scan_gap_ev": 0.191, "r2scan_gap_without_tail_states_ev": 1.212, "hse06_gap_ev": 0.327, "hse06_gap_without_tail_states_ev": 1.61, "relaxation": {"converged": true, "steps": 29, "energy_change_ev": -2.386, "largest_force_left_ev_per_angstrom": 0.054}, "structure_from_the_learned_potential": {"cubic_cell_side_angstrom": 14.243, "positions_angstrom": {"Ge": [[9.888, 10.783, 9.679], [4.41, 2.633, 0.279], [3.465, 13.423, 9.959], [4.517, 9.169, 10.05], [11.241, 0.96, 2.573], [7.594, 10.021, 11.964]], "Si": [[0.223, 5.428, 7.683], [6.893, 7.512, 7.309], [3.318, 10.739, 3.134], [7.142, 5.518, 8.599], [7.144, 2.559, 7.025], [8.175, 2.388, 3.548], [2.582, 12.45, 6.336], [7.939, 1.432, 1.379], [10.803, 7.453, 14.026], [11.029, 9.8, 13.479], [13.385, 9.026, 2.066], [1.912, 9.421, 4.447], [0.115, 1.189, 6.812], [1.256, 8.17, 1.45], [13.127, 6.667, 10.971], [7.612, 4.935, 1.098]], "Te": [[8.258, 7.224, 0.17], [2.061, 7.064, 3.591], [2.118, 2.316, 7.924], [5.36, 0.245, 11.461], [1.306, 0.601, 10.485], [2.608, 10.963, 10.4], [2.285, 13.75, 0.264], [6.197, 7.857, 3.181], [1.881, 2.197, 0.785], [11.526, 5.537, 12.549], [8.941, 4.356, 7.226], [9.937, 1.174, 4.849], [11.782, 7.088, 2.119], [5.626, 0.476, 1.215], [2.804, 9.935, 6.726], [8.292, 3.109, 13.737], [7.717, 5.678, 11.001], [0.229, 1.81, 4.356], [10.753, 1.271, 11.671], [2.642, 10.204, 0.77], [6.35, 9.805, 8.241], [1.315, 6.514, 13.82], [3.733, 6.917, 9.229], [13.374, 13.849, 3.086], [5.103, 4.935, 1.394], [10.906, 11.485, 7.316], [8.97, 10.519, 5.634], [2.143, 4.612, 6.26], [11.926, 13.965, 9.713], [5.796, 10.547, 3.628], [0.364, 4.765, 10.147], [5.387, 3.705, 8.439], [5.318, 8.945, 12.501], [12.565, 11.055, 0.837], [8.724, 10.599, 0.007], [11.843, 11.075, 11.416], [4.394, 2.785, 11.913], [0.433, 13.079, 12.55], [11.919, 3.166, 1.319], [7.849, 12.222, 10.555], [5.238, 6.755, 5.554], [0.224, 8.453, 12.173], [12.884, 1.743, 13.387], [8.027, 0.412, 7.767], [0.089, 7.943, 7.688], [9.171, 7.815, 6.187], [11.895, 7.641, 9.001], [4.522, 13.504, 7.545], [8.865, 4.801, 3.292], [12.478, 4.558, 6.401], [2.855, 13.1, 3.882], [13.695, 10.011, 4.377], [9.623, 13.836, 1.057], [12.27, 2.087, 7.911], [5.98, 2.302, 4.79], [0.222, 12.929, 7.171], [9.038, 8.284, 10.551]]}}, "structure_relaxed_by_dft": {"cubic_cell_side_angstrom": 14.243, "positions_angstrom": {"Ge": [[10.337, 12.092, 9.723], [4.781, 2.335, 14.091], [3.359, 12.937, 10.111], [4.291, 9.094, 10.106], [11.241, 1.22, 2.883], [7.717, 10.319, 11.704]], "Si": [[0.046, 5.111, 7.771], [6.624, 7.706, 7.315], [3.424, 10.65, 3.012], [7.004, 5.864, 8.682], [7.07, 2.888, 7.177], [8.078, 2.52, 3.718], [2.704, 12.143, 6.316], [7.96, 1.419, 1.593], [10.63, 7.542, 14.077], [10.868, 9.879, 13.502], [13.407, 9.062, 1.867], [1.987, 9.318, 4.264], [0.604, 1.042, 6.448], [1.269, 8.25, 1.19], [12.836, 6.428, 10.895], [7.714, 4.974, 1.035]], "Te": [[8.112, 7.35, 0.256], [2.116, 7.027, 3.226], [2.81, 1.886, 7.421], [5.149, 13.213, 12.07], [1.614, 0.585, 10.531], [2.151, 10.645, 10.233], [1.975, 13.887, 0.478], [6.381, 7.648, 3.289], [2.162, 2.372, 0.16], [11.193, 5.545, 12.586], [8.854, 4.729, 7.366], [9.925, 1.564, 5.145], [11.671, 7.276, 2.134], [5.676, 0.385, 1.376], [2.821, 9.636, 6.597], [8.441, 3.006, 13.895], [7.164, 6.281, 11.123], [0.699, 1.765, 4.04], [10.494, 1.443, 11.823], [2.556, 10.413, 0.647], [6.121, 9.916, 8.414], [1.581, 6.61, 13.566], [3.439, 6.79, 9.561], [13.296, 13.958, 3.292], [5.182, 4.705, 0.962], [11.08, 11.621, 7.251], [8.713, 10.901, 6.134], [2.168, 4.519, 6.586], [12.033, 14.034, 10.246], [5.885, 10.361, 3.371], [14.177, 4.398, 10.226], [5.313, 4.026, 8.7], [5.329, 9.718, 12.451], [12.515, 11.109, 0.706], [8.657, 10.888, 14.078], [11.674, 10.226, 11.116], [5.506, 1.694, 11.616], [0.455, 13.24, 12.472], [11.968, 3.323, 1.402], [7.859, 12.628, 10.407], [5.098, 6.722, 5.54], [14.234, 8.267, 11.998], [12.733, 1.789, 13.577], [8.135, 0.845, 8.028], [14.13, 7.6, 7.587], [8.909, 8.095, 6.292], [11.679, 7.306, 8.801], [4.486, 13.302, 7.742], [8.707, 4.942, 3.342], [12.446, 4.239, 6.3], [3.226, 12.978, 3.972], [13.854, 10.105, 4.122], [9.708, 13.88, 1.5], [12.733, 1.845, 7.599], [5.905, 2.392, 4.947], [0.371, 12.825, 6.956], [9.086, 8.249, 10.836]]}}, "run_times": ["a learned potential's quench at 0.5 K/ps in LAMMPS, 4 melts to a run, 4 runs (400 atoms): 3,662 to 5,828 s each on 4 vCPUs (AMD EPYC, Intel Xeon).", "a learned potential's quench of 6 small cells in LAMMPS (79 atoms): 220 s on 4 vCPUs (AMD EPYC).", "r²SCAN-D3 relaxation, 6 runs (79 to 81 atoms): 145 to 619 s each on 16 vCPUs (AMD EPYC, Intel Xeon).", "r²SCAN-D3 single point, 6 runs (79 to 81 atoms): 13 to 32 s each on 16 vCPUs (AMD EPYC, Intel Xeon).", "HSE06 single point, 6 runs (79 to 81 atoms): 28 to 54 s each on 16 vCPUs (AMD EPYC, Intel Xeon)."]}